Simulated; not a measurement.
{"material": "P-31m SrSb₂O₆(11-20) on Fm-3m CaF₂(110)", "family": "junctions of semiconductors and insulators", "design": {"substrate": "CaF2", "film": "SrSb2O6", "fit": 1}, "method": "One abrupt interface between two stoichiometric slabs in vacuum, at 0 K, with the film strained to the substrate. Indices are on the axes of each space group's standard setting. Each crystal was relaxed beforehand in r²SCAN+rVV10 in VASP. The learned potential PET-MAD ranked its faces and endings, and with D3 chose the arrangement, and but for magnetic metals and some other magnets set the film's thinning and inner displacements and each slab's far face, which DFT holds as they are. r²SCAN+rVV10 in our DFT code (PAW, 480 eV, dipole correction) relaxed up to 6 Å on each side of the interface, and the same atoms of each slab alone, for up to three pairs of endings. The values are those of the pair with the highest work of separation less the cost of its two cuts, which is the potential's less what the bare slabs gain in DFT. Band edges are those of the unstrained bulk crystals in HSE06, plus any spin–orbit shift from r²SCAN in VASP, lined up by the atoms' potentials in each slab's middle, and followed to the interface along any field there.", "check_against_measurements": {"summary": "The valence offsets were compared with published measurements on 103 pairs, whatever face was measured, and the conduction offsets on 40, many of them derived from measured gaps. They were 0.91 and 0.93 eV off (root mean square). Half of the valence offsets were within 0.38 eV, but 19 missed by over 1 eV, and the worst by 3.9 eV. Sorted afterwards, those with a face that is said to be made neutral by a partly filled plane, or with a warning of a field, did no better than predicting no change, and those with a gap of over 6 eV were about 1.2 eV off. The work and the dipole are unchecked. About a fifth of the library was added after this comparison: most of its magnets, ordered alloys and semimetals, every crystal of over 24 atoms, and those with Pr, Nd or a noble gas.", "properties": {"valence offset": {"bar": "missed, with a mean error in a change of 0.92 eV, against a bar of 0.35 and 1.76 for predicting no change", "least_change_taken_as_resolved": "0.95 eV"}, "conduction offset": {"bar": "missed, with a mean error in a change of 0.70 eV, against a bar of 0.35 and 1.42 for predicting no change", "least_change_taken_as_resolved": "0.95 eV"}}}, "known_limit": "Our DFT code often warns that a k-mesh, which is shifted off Γ, lacks the crystal's symmetry. For 107 bulk crystals with that warning, the HSE06 gaps were within 0.1 eV of VASP's. Its effect on the slabs is untested.", "warnings": ["Nothing tests how far the two crystals would react in time, or whether this interface could be grown. Other faces, endings or oxygen contents can give very different values."], "caution": "Some of these results are doubtful; see the notes after them.", "substrate": {"formula": "CaF2", "space_group": "Fm-3m", "lattice_lengths_A": [5.427, 5.427, 5.427], "face": "(110)", "cells_in_the_ending": 1, "outer_planes_before_relaxing": "CaF₂, CaF₂ at 1.9 Å", "on_the_relaxed_bare_face": "each element's outermost atom lies at a depth of 0.0 Å for F and 0.2 Å for Ca", "hse06_gap_eV": 9.49, "r2scan_rvv10_gap_without_spin_orbit_coupling_eV": 7.94, "spin_orbit_coupling_included": false, "bare_ionisation_energy_eV": 8.78, "bare_electron_affinity_eV": -0.71}, "film": {"formula": "SrSb2O6", "space_group": "P-31m", "lattice_lengths_A": [5.286, 5.286, 5.347], "face": "(11-20)", "cells_in_the_ending": 1, "outer_planes_before_relaxing": "O₂, O at 0.3 Å, SrSb₂ at 1.0 Å, O at 1.6 Å", "on_the_relaxed_bare_face": "each element's outermost atom lies at a depth of 0.0 Å for O, 1.0 Å for Sr and 1.1 Å for Sb", "note": "The lattice lengths are the unstrained crystal's, and the bare levels the strained film's.", "hse06_gap_eV": 4.86, "r2scan_rvv10_gap_without_spin_orbit_coupling_eV": 3.7, "spin_orbit_coupling_included": true, "bare_ionisation_energy_eV": 8.86, "bare_electron_affinity_eV": 4.0}, "fit": "2 cells of SrSb₂O₆(11-20) on 5 of CaF₂(110), with [0001] along [001], in 104.1 Å² and 276 atoms; the film is strained by +4.8% and +1.5% in the plane and −2.6% along its normal", "values": {"valence_offset_eV": 1.97, "conduction_offset_eV": -2.67, "work_of_separation_J_per_m2": 0.93, "shortest_distance_across_A": 2.03, "interface_dipole_eV": 2.05, "alignment": "straddling (type I), with the lower conduction edge in SrSb₂O₆ and the higher valence edge in SrSb₂O₆"}, "standard_errors": {}, "definitions": {"valence_offset_eV": "The film's valence edge less the substrate's.", "conduction_offset_eV": "The film's conduction edge less the substrate's.", "work_of_separation_J_per_m2": "The energy to part the interface into two relaxed slabs, with the film still strained.", "shortest_distance_across_A": "The shortest distance between an atom of the substrate and one of the film.", "interface_dipole_eV": "How far joining raises the film's levels against the substrate's, from where a common vacuum level puts them."}, "search": ["the learned potential PET-MAD, with D3's dispersion, relaxed 32 placings, and has a work of separation of 0.98 J/m² for this one", "CaF₂ ends, before relaxing and in one cell of its face, in CaF₂, CaF₂ at 1.9 Å", "SrSb₂O₆ ends, before relaxing and in one cell of its face, in O₂, O at 0.3 Å, SrSb₂ at 1.0 Å, O at 1.6 Å"], "other_endings": [], "bonding": "shortest distance across 2.03 Å (Sb–F, the film's atom first); contacts within 1.17 times their covalent radii and 0.7 Å of both atoms' shortest: Sb–F 2.9 per nm² at 2.03–2.08 Å, O–Ca 4.8 per nm² at 2.21–2.35 Å, Sr–F 1.9 per nm² at 2.92–2.94 Å", "structure": {"cell_A": [[0.0, 5.427, 0.0], [-19.187, 0.0, 0.0], [0.0, 0.0, 50.4]], "symbols": "Ca F F Ca F F Ca F F Ca F F Ca F F Ca F F Ca F F Ca F F Ca F F Ca F F Ca F F Ca F F Ca F F Ca F F Ca F F Ca F F Ca F F Ca F F Ca F F Ca F F Ca F F Ca F F Ca F F Ca F F Ca F F Ca F F Ca F F Ca F F Ca F F Ca F F Ca F F Ca F F Ca F F Ca F F Ca F F Ca F F Ca F F Ca F F Ca F F Ca F F Ca F F Ca F F Ca F F Ca F F Ca F F Ca F F Ca F F Ca F F Ca F F Ca F F O O O Sr Sb Sb O O O O O O Sr Sb Sb O O O O O O Sr Sb Sb O O O O O O Sr Sb Sb O O O O O O Sr Sb Sb O O O O O O Sr Sb Sb O O O O O O Sr Sb Sb O O O O O O Sr Sb Sb O O O O O O Sr Sb Sb O O O O O O Sr Sb Sb O O O O O O Sr Sb Sb O O O O O O Sr Sb Sb O O O O O O Sr Sb Sb O O O O O O Sr Sb Sb O O O", "substrate_atoms": 150, "positions_from_the_learned_potential_A": [[-13.43, 2.71, 7.03], [-15.35, 4.0, 6.85], [-15.35, 1.43, 6.84], [-15.35, 5.43, 8.7], [-13.43, 1.35, 8.8], [-13.43, 4.08, 8.8], [-13.43, 2.71, 10.72], [-15.35, 4.07, 10.68], [-15.35, 1.35, 10.68], [-15.35, 0.0, 12.61], [-13.43, 1.36, 12.61], [-13.43, 4.07, 12.61], [-13.43, 2.71, 14.53], [-15.35, 4.07, 14.53], [-15.35, 1.36, 14.53], [-15.35, 0.0, 16.45], [-13.43, 1.36, 16.45], [-13.43, 4.07, 16.45], [-13.43, 2.71, 18.37], [-15.35, 4.07, 18.37], [-15.35, 1.36, 18.37], [-15.33, 0.02, 20.32], [-13.42, 1.37, 20.27], [-13.41, 4.08, 20.39], [-13.34, 2.84, 22.34], [-15.49, 4.22, 22.34], [-15.2, 1.52, 22.22], [-15.11, 0.28, 24.15], [-13.1, 1.65, 24.37], [-13.32, 4.39, 23.93], [-9.59, 2.71, 7.03], [-11.51, 4.0, 6.85], [-11.51, 1.43, 6.84], [-11.51, 5.43, 8.7], [-9.59, 1.35, 8.8], [-9.59, 4.08, 8.8], [-9.59, 2.71, 10.72], [-11.51, 4.07, 10.68], [-11.51, 1.35, 10.68], [-11.51, 0.0, 12.61], [-9.59, 1.36, 12.61], [-9.59, 4.07, 12.61], [-9.59, 2.71, 14.53], [-11.51, 4.07, 14.53], [-11.51, 1.36, 14.53], [-11.51, 0.0, 16.45], [-9.59, 1.36, 16.45], [-9.59, 4.07, 16.45], [-9.59, 2.71, 18.37], [-11.51, 4.07, 18.37], [-11.51, 1.36, 18.37], [-11.52, 0.01, 20.28], [-9.6, 1.32, 20.24], [-9.55, 4.04, 20.28], [-9.57, 2.64, 22.12], [-11.25, 4.13, 22.31], [-11.54, 1.42, 22.13], [-11.45, 0.13, 24.11], [-9.55, 1.28, 23.88], [-9.21, 3.96, 25.02], [-5.75, 2.71, 7.03], [-7.67, 4.0, 6.85], [-7.67, 1.43, 6.84], [-7.67, 5.43, 8.7], [-5.75, 1.35, 8.8], [-5.75, 4.08, 8.8], [-5.76, 2.71, 10.72], [-7.67, 4.07, 10.68], [-7.67, 1.35, 10.68], [-7.67, 0.0, 12.61], [-5.76, 1.36, 12.61], [-5.76, 4.07, 12.61], [-5.76, 2.71, 14.53], [-7.67, 4.07, 14.53], [-7.67, 1.36, 14.53], [-7.67, 0.0, 16.45], [-5.76, 1.36, 16.45], [-5.76, 4.07, 16.45], [-5.76, 2.71, 18.37], [-7.67, 4.07, 18.37], [-7.67, 1.36, 18.37], [-7.68, 5.4, 20.23], [-5.75, 1.32, 20.25], [-5.8, 4.04, 20.28], [-5.82, 2.63, 22.12], [-7.68, 4.06, 22.37], [-7.69, 1.34, 22.05], [-7.7, 0.15, 24.09], [-5.82, 1.26, 23.88], [-6.17, 3.95, 25.02], [-1.92, 2.71, 7.03], [-3.83, 4.0, 6.85], [-3.83, 1.43, 6.84], [-3.84, 5.43, 8.7], [-1.92, 1.35, 8.8], [-1.92, 4.08, 8.8], [-1.92, 2.71, 10.72], [-3.84, 4.07, 10.68], [-3.84, 1.35, 10.68], [-3.84, 0.0, 12.61], [-1.92, 1.36, 12.61], [-1.92, 4.07, 12.61], [-1.92, 2.71, 14.53], [-3.84, 4.07, 14.53], [-3.84, 1.36, 14.53], [-3.84, 0.0, 16.45], [-1.92, 1.36, 16.45], [-1.92, 4.07, 16.45], [-1.92, 2.71, 18.37], [-3.84, 4.07, 18.37], [-3.84, 1.36, 18.37], [-3.84, 0.01, 20.27], [-1.94, 1.37, 20.27], [-1.92, 4.1, 20.4], [-2.05, 2.83, 22.29], [-4.12, 4.11, 22.31], [-3.82, 1.4, 22.15], [-3.93, 0.11, 24.11], [-2.24, 1.66, 24.43], [-2.02, 4.43, 23.81], [-17.27, 2.71, 7.03], [-19.18, 4.0, 6.85], [-19.18, 1.43, 6.84], [-19.19, 5.43, 8.7], [-17.27, 1.35, 8.8], [-17.27, 4.08, 8.8], [-17.27, 2.71, 10.72], [-19.19, 4.07, 10.68], [-19.19, 1.35, 10.68], [0.0, 0.0, 12.61], [-17.27, 1.36, 12.61], [-17.27, 4.07, 12.61], [-17.27, 2.71, 14.53], [0.0, 4.07, 14.53], [-19.19, 1.36, 14.53], [-19.19, 0.0, 16.45], [-17.27, 1.36, 16.45], [-17.27, 4.07, 16.45], [-17.27, 2.71, 18.37], [-19.19, 4.07, 18.37], [0.0, 1.36, 18.37], [-19.18, 0.02, 20.31], [-17.26, 1.34, 20.36], [-17.27, 4.06, 20.28], [-17.22, 2.71, 22.21], [-18.94, 4.25, 22.41], [-0.15, 1.59, 22.17], [-0.25, 0.35, 24.05], [-17.3, 1.13, 23.9], [-16.12, 3.89, 25.34], [-10.61, 2.86, 43.56], [-4.85, 2.85, 43.56], [-7.73, 2.41, 42.78], [-2.93, 1.56, 42.59], [-6.16, 3.62, 42.49], [-9.3, 3.62, 42.49], [-7.73, 4.89, 42.3], [-4.89, 5.05, 41.69], [-10.57, 5.05, 41.69], [-5.86, 2.84, 40.73], [-9.6, 2.84, 40.73], [-2.93, 3.01, 40.58], [-7.73, 1.28, 40.08], [-10.95, 4.13, 39.97], [-4.51, 4.13, 39.96], [-2.93, 5.28, 39.42], [-9.56, 5.25, 39.03], [-5.91, 5.24, 39.02], [-10.7, 3.06, 38.31], [-4.76, 3.06, 38.31], [-7.73, 3.05, 37.99], [-2.94, 1.45, 37.37], [-6.16, 4.16, 37.37], [-9.3, 4.17, 37.36], [-7.74, 5.28, 36.74], [-4.77, 5.27, 36.42], [-10.71, 5.27, 36.42], [-5.9, 3.06, 35.74], [-9.55, 3.06, 35.74], [-2.93, 3.05, 35.41], [-7.73, 1.45, 34.79], [-10.96, 4.16, 34.79], [-4.5, 4.17, 34.79], [-2.94, 5.28, 34.17], [-9.56, 5.27, 33.84], [-5.91, 5.27, 33.84], [-10.7, 3.06, 33.16], [-4.76, 3.06, 33.16], [-7.73, 3.05, 32.84], [-2.94, 1.45, 32.22], [-6.16, 4.16, 32.21], [-9.3, 4.17, 32.21], [-7.74, 5.28, 31.59], [-4.73, 5.24, 31.3], [-10.74, 5.25, 31.3], [-5.93, 3.1, 30.54], [-9.55, 3.1, 30.54], [-3.01, 3.03, 30.13], [-7.75, 1.66, 29.44], [-10.91, 4.26, 29.58], [-4.58, 4.24, 29.58], [-2.97, 5.37, 29.07], [-9.51, 0.03, 28.79], [-5.93, 0.03, 28.77], [-10.6, 3.3, 27.84], [-4.83, 3.29, 27.84], [-7.71, 3.49, 27.46], [-12.61, 1.64, 27.16], [-6.11, 4.64, 26.96], [-9.32, 4.65, 26.97], [-7.7, 0.38, 26.46], [-4.62, 0.21, 26.27], [-10.77, 0.24, 26.27], [-1.02, 2.86, 43.56], [-14.44, 2.85, 43.56], [-17.32, 2.41, 42.78], [-12.53, 1.56, 42.59], [-15.75, 3.62, 42.49], [-18.89, 3.62, 42.49], [-17.32, 4.89, 42.3], [-14.48, 5.05, 41.69], [-0.98, 5.05, 41.69], [-15.46, 2.84, 40.73], [-0.0, 2.84, 40.73], [-12.53, 3.01, 40.58], [-17.32, 1.28, 40.08], [-1.36, 4.13, 39.97], [-14.1, 4.13, 39.96], [-12.53, 5.28, 39.42], [-19.15, 5.25, 39.03], [-15.5, 5.24, 39.02], [-1.11, 3.06, 38.31], [-14.35, 3.06, 38.31], [-17.32, 3.05, 37.99], [-12.53, 1.45, 37.37], [-15.76, 4.16, 37.37], [-18.89, 4.17, 37.36], [-17.33, 5.28, 36.74], [-14.36, 5.27, 36.42], [-1.11, 5.27, 36.42], [-15.5, 3.06, 35.74], [-19.15, 3.06, 35.74], [-12.53, 3.05, 35.41], [-17.33, 1.45, 34.79], [-1.37, 4.16, 34.79], [-14.1, 4.17, 34.79], [-12.53, 5.28, 34.17], [-19.16, 5.27, 33.84], [-15.5, 5.27, 33.84], [-1.11, 3.06, 33.16], [-14.35, 3.06, 33.16], [-17.32, 3.05, 32.84], [-12.53, 1.45, 32.22], [-15.76, 4.16, 32.21], [-18.89, 4.17, 32.21], [-17.33, 5.28, 31.59], [-14.26, 5.23, 31.37], [-1.24, 5.22, 31.41], [-15.46, 3.09, 30.58], [-0.0, 3.1, 30.57], [-12.48, 3.05, 30.09], [-17.28, 1.62, 29.59], [-1.46, 4.23, 29.72], [-14.05, 4.24, 29.66], [-12.5, 5.39, 29.06], [-0.11, 0.12, 29.02], [-15.46, 0.02, 28.97], [-1.03, 3.31, 28.0], [-14.43, 3.33, 27.91], [-17.33, 3.43, 27.73], [-2.83, 1.59, 27.19], [-15.76, 4.65, 27.17], [-18.83, 4.66, 27.37], [-17.33, 0.44, 26.98], [-14.51, 0.34, 26.32], [-0.84, 0.0, 26.16]], "relaxed_positions_A": [[-13.43, 2.71, 7.03], [-15.35, 4.0, 6.85], [-15.35, 1.43, 6.84], [-15.35, 5.43, 8.7], [-13.43, 1.35, 8.8], [-13.43, 4.08, 8.8], [-13.43, 2.71, 10.72], [-15.35, 4.07, 10.68], [-15.35, 1.35, 10.68], [-15.35, 0.0, 12.61], [-13.43, 1.36, 12.61], [-13.43, 4.07, 12.61], [-13.43, 2.71, 14.53], [-15.35, 4.07, 14.53], [-15.35, 1.36, 14.53], [-15.35, 0.0, 16.45], [-13.43, 1.36, 16.45], [-13.43, 4.07, 16.45], [-13.43, 2.71, 18.37], [-15.35, 4.07, 18.37], [-15.35, 1.36, 18.37], [-15.33, 0.02, 20.32], [-13.42, 1.36, 20.24], [-13.41, 4.09, 20.37], [-13.34, 2.84, 22.31], [-15.49, 4.22, 22.31], [-15.19, 1.52, 22.18], [-15.12, 0.3, 24.14], [-13.12, 1.66, 24.32], [-13.33, 4.41, 23.86], [-9.59, 2.71, 7.03], [-11.51, 4.0, 6.85], [-11.51, 1.43, 6.84], [-11.51, 5.43, 8.7], [-9.59, 1.35, 8.8], [-9.59, 4.08, 8.8], [-9.59, 2.71, 10.72], [-11.51, 4.07, 10.68], [-11.51, 1.35, 10.68], [-11.51, 0.0, 12.61], [-9.59, 1.36, 12.61], [-9.59, 4.07, 12.61], [-9.59, 2.71, 14.53], [-11.51, 4.07, 14.53], [-11.51, 1.36, 14.53], [-11.51, 0.0, 16.45], [-9.59, 1.36, 16.45], [-9.59, 4.07, 16.45], [-9.59, 2.71, 18.37], [-11.51, 4.07, 18.37], [-11.51, 1.36, 18.37], [-11.52, 0.02, 20.28], [-9.6, 1.32, 20.23], [-9.56, 4.05, 20.26], [-9.57, 2.65, 22.12], [-11.24, 4.15, 22.3], [-11.54, 1.43, 22.1], [-11.46, 0.14, 24.11], [-9.56, 1.26, 23.84], [-9.22, 3.95, 25.0], [-5.75, 2.71, 7.03], [-7.67, 4.0, 6.85], [-7.67, 1.43, 6.84], [-7.67, 5.43, 8.7], [-5.75, 1.35, 8.8], [-5.75, 4.08, 8.8], [-5.76, 2.71, 10.72], [-7.67, 4.07, 10.68], [-7.67, 1.35, 10.68], [-7.67, 0.0, 12.61], [-5.76, 1.36, 12.61], [-5.76, 4.07, 12.61], [-5.76, 2.71, 14.53], [-7.67, 4.07, 14.53], [-7.67, 1.36, 14.53], [-7.67, 0.0, 16.45], [-5.76, 1.36, 16.45], [-5.76, 4.07, 16.45], [-5.76, 2.71, 18.37], [-7.67, 4.07, 18.37], [-7.67, 1.36, 18.37], [-7.68, 5.4, 20.25], [-5.75, 1.32, 20.24], [-5.8, 4.04, 20.26], [-5.83, 2.64, 22.12], [-7.68, 4.07, 22.34], [-7.69, 1.36, 22.04], [-7.7, 0.15, 24.1], [-5.81, 1.23, 23.83], [-6.2, 3.93, 25.0], [-1.92, 2.71, 7.03], [-3.83, 4.0, 6.85], [-3.83, 1.43, 6.84], [-3.84, 5.43, 8.7], [-1.92, 1.35, 8.8], [-1.92, 4.08, 8.8], [-1.92, 2.71, 10.72], [-3.84, 4.07, 10.68], [-3.84, 1.35, 10.68], [-3.84, 0.0, 12.61], [-1.92, 1.36, 12.61], [-1.92, 4.07, 12.61], [-1.92, 2.71, 14.53], [-3.84, 4.07, 14.53], [-3.84, 1.36, 14.53], [-3.84, 0.0, 16.45], [-1.92, 1.36, 16.45], [-1.92, 4.07, 16.45], [-1.92, 2.71, 18.37], [-3.84, 4.07, 18.37], [-3.84, 1.36, 18.37], [-3.84, 0.01, 20.29], [-1.94, 1.36, 20.25], [-1.92, 4.1, 20.38], [-2.05, 2.82, 22.27], [-4.15, 4.12, 22.31], [-3.82, 1.42, 22.13], [-3.9, 0.13, 24.11], [-2.22, 1.71, 24.38], [-1.98, 4.54, 23.63], [-17.27, 2.71, 7.03], [-19.18, 4.0, 6.85], [-19.18, 1.43, 6.84], [-19.19, 5.43, 8.7], [-17.27, 1.35, 8.8], [-17.27, 4.08, 8.8], [-17.27, 2.71, 10.72], [-19.19, 4.07, 10.68], [-19.19, 1.35, 10.68], [0.0, 0.0, 12.61], [-17.27, 1.36, 12.61], [-17.27, 4.07, 12.61], [-17.27, 2.71, 14.53], [0.0, 4.07, 14.53], [-19.19, 1.36, 14.53], [-19.19, 0.0, 16.45], [-17.27, 1.36, 16.45], [-17.27, 4.07, 16.45], [-17.27, 2.71, 18.37], [-19.19, 4.07, 18.37], [0.0, 1.36, 18.37], [-19.17, 0.03, 20.33], [-17.26, 1.35, 20.34], [-17.27, 4.06, 20.25], [-17.21, 2.72, 22.18], [-18.86, 4.29, 22.4], [-0.15, 1.61, 22.14], [-0.21, 0.39, 24.04], [-17.28, 1.17, 23.86], [-16.12, 3.89, 25.3], [-10.62, 2.86, 43.54], [-4.86, 2.86, 43.53], [-7.74, 2.41, 42.75], [-2.94, 1.57, 42.57], [-6.17, 3.62, 42.46], [-9.31, 3.62, 42.46], [-7.74, 4.9, 42.28], [-4.9, 5.06, 41.66], [-10.58, 5.06, 41.67], [-5.87, 2.85, 40.7], [-9.61, 2.85, 40.7], [-2.94, 3.02, 40.55], [-7.74, 1.28, 40.05], [-10.96, 4.13, 39.94], [-4.52, 4.13, 39.94], [-2.94, 5.29, 39.39], [-9.57, 5.25, 39.0], [-5.92, 5.25, 39.0], [-10.71, 3.06, 38.29], [-4.77, 3.06, 38.28], [-7.74, 3.06, 37.96], [-2.95, 1.46, 37.34], [-6.18, 4.17, 37.34], [-9.31, 4.17, 37.34], [-7.75, 5.28, 36.72], [-4.78, 5.28, 36.39], [-10.72, 5.28, 36.39], [-5.91, 3.06, 35.71], [-9.56, 3.06, 35.71], [-2.94, 3.06, 35.39], [-7.74, 1.46, 34.76], [-10.97, 4.17, 34.76], [-4.51, 4.17, 34.76], [-2.95, 5.28, 34.14], [-9.57, 5.28, 33.82], [-5.92, 5.28, 33.82], [-10.71, 3.06, 33.14], [-4.77, 3.06, 33.13], [-7.74, 3.06, 32.81], [-2.95, 1.46, 32.19], [-6.18, 4.17, 32.19], [-9.31, 4.17, 32.19], [-7.75, 5.28, 31.57], [-4.75, 5.25, 31.26], [-10.74, 5.26, 31.27], [-5.94, 3.1, 30.52], [-9.57, 3.11, 30.52], [-3.02, 3.02, 30.09], [-7.76, 1.66, 29.46], [-10.92, 4.26, 29.56], [-4.59, 4.24, 29.57], [-2.99, 5.35, 29.06], [-9.52, 0.03, 28.76], [-5.94, 0.03, 28.75], [-10.6, 3.3, 27.83], [-4.85, 3.28, 27.83], [-7.72, 3.48, 27.44], [-12.62, 1.63, 27.2], [-6.12, 4.63, 26.95], [-9.32, 4.64, 26.96], [-7.71, 0.37, 26.44], [-4.63, 0.19, 26.25], [-10.78, 0.23, 26.25], [-1.03, 2.86, 43.54], [-14.45, 2.86, 43.53], [-17.33, 2.41, 42.75], [-12.54, 1.57, 42.57], [-15.76, 3.62, 42.46], [-18.9, 3.62, 42.46], [-17.33, 4.9, 42.28], [-14.49, 5.06, 41.66], [-0.99, 5.06, 41.67], [-15.47, 2.85, 40.7], [-0.01, 2.85, 40.7], [-12.54, 3.02, 40.55], [-17.34, 1.28, 40.05], [-1.37, 4.13, 39.94], [-14.11, 4.13, 39.94], [-12.54, 5.29, 39.39], [-19.16, 5.25, 39.0], [-15.51, 5.25, 39.0], [-1.12, 3.06, 38.29], [-14.36, 3.06, 38.28], [-17.33, 3.06, 37.96], [-12.54, 1.46, 37.34], [-15.77, 4.17, 37.34], [-18.9, 4.17, 37.34], [-17.34, 5.28, 36.72], [-14.37, 5.28, 36.39], [-1.13, 5.28, 36.39], [-15.51, 3.06, 35.71], [-19.16, 3.06, 35.71], [-12.54, 3.06, 35.39], [-17.34, 1.46, 34.76], [-1.38, 4.17, 34.76], [-14.11, 4.17, 34.76], [-12.54, 5.28, 34.14], [-19.17, 5.28, 33.82], [-15.52, 5.28, 33.82], [-1.12, 3.06, 33.14], [-14.36, 3.06, 33.13], [-17.33, 3.06, 32.81], [-12.54, 1.46, 32.19], [-15.77, 4.17, 32.19], [-18.9, 4.17, 32.19], [-17.34, 5.28, 31.57], [-14.28, 5.24, 31.34], [-1.24, 5.22, 31.37], [-15.47, 3.09, 30.55], [-0.01, 3.11, 30.55], [-12.5, 3.05, 30.06], [-17.3, 1.62, 29.58], [-1.47, 4.22, 29.7], [-14.07, 4.25, 29.64], [-12.51, 5.38, 29.05], [-0.14, 0.13, 28.97], [-15.47, 0.03, 28.93], [-1.03, 3.3, 27.99], [-14.45, 3.33, 27.89], [-17.34, 3.43, 27.69], [-2.86, 1.6, 27.25], [-15.77, 4.65, 27.15], [-18.85, 4.64, 27.34], [-17.36, 0.43, 26.94], [-14.53, 0.34, 26.3], [-0.86, -0.06, 26.1]], "largest_force_eV_per_A": 0.028}, "notes_on_the_results": {"warnings": ["In the slab of SrSb₂O₆, the elements' potentials have shifted from the bulk's by amounts that differ by 0.35 eV, and their mean places its edges.", "The joined cell has rearranged, moving an atom of F in CaF₂ by 1.7 Å, and another search could end elsewhere.", "The crystals have begun to react or mix, and the values include that. These atoms have lost at least half of their shortest bonds to their own crystal, and are bonded to the other: 1 F of CaF₂ (from Ca to Sb)."]}, "run_times": ["structure search with the learned potential PET-MAD and D3 (276 atoms): 867 s on 16 vCPUs (Intel Xeon).", "r²SCAN+rVV10 potentials and edges of a bulk crystal in our DFT code, 2 runs (3 to 9 atoms): 5 to 9 s each on 16 vCPUs (AMD EPYC, Intel Xeon).", "HSE06 band edges of a bulk crystal in our DFT code, 2 runs (3 to 9 atoms): 5 to 9 s each on 16 vCPUs (AMD EPYC, Intel Xeon).", "r²SCAN+rVV10 relaxation of a slab in our DFT code, 3 runs (126 to 276 atoms): 157 to 1,628 s each on 16 vCPUs (AMD EPYC, Intel Xeon).", "r²SCAN+rVV10 single point of a slab in our DFT code, 3 runs (126 to 276 atoms): 94 to 432 s each on 16 vCPUs (AMD EPYC)."]}